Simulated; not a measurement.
{"formula": "TiFe4Si3", "space_group": "P4/mmm", "property": "phonon spectrum", "method": {"name": "harmonic phonons by finite displacements in r²SCAN", "program": "The DFT code for the forces and phonopy 4.13 for the interpolation, with our own scripts for the force constants and sums", "known_error": "In our tests of r²SCAN on insulators without moments, the highest optical frequency at Γ, without any longitudinal shift, was typically 1.3% from the measured one (91 crystals) and the entropy at 298 K 1.2% (62), with nine in ten within about 6 and 4%, but one soft polar mode was 30% too low."}, "notes": ["The force constants are from frozen waves at 6 distinct wavevectors, on a superlattice that is at least 7 Å across.", "On a superlattice under 10 Å across the displacements may be off by 5% or more, since it has few of the long waves on which they rest.", "The sums over the modes are given whether or not the crystal survives to each temperature, and leave out anharmonicity and thermal expansion.", "An instability between the calculated wavevectors could be missed, as could a weak one to a uniform strain.", "The Debye temperature is that of a Debye spectrum with the same mean frequency, and can lie far from the usual one, which rests on the sound waves.", "The dispersion's lines are in the reciprocal axes of the conventional cell, and run from Γ up to the wave that doubles the primitive cell. A point with * is interpolated, which is least sure for the lowest branches, and can make a real mode imaginary. On a superlattice under 10 Å across, a low mode with * can be off by half or more, as one was in our test of HfVGe. Without the LO–TO splitting, its longitudinal modes may be too low at ζ = 0, and any interpolated point is less sure.", "The remaining notes are on the crystal's structure and ground state.", "In an intermetallic compound, boride, carbide or silicide of a transition metal, the gap in r²SCAN can be too wide as well as too narrow."], "caution": "Some of these results are doubtful; see the notes after them.", "structure": {"cell": {"a": 3.924, "c": 5.552}, "sites": [["Ti", "1a", 0, 0, 0], ["Fe", "4i", 0, 0.5, 0.2594], ["Si", "1b", 0, 0, 0.5], ["Si", "1c", 0.5, 0.5, 0], ["Si", "1d", 0.5, 0.5, 0.5]], "relaxed_in": "r²SCAN", "starting_structure": "a guess, made by putting other elements into another crystal's structure, and relaxing or resizing it with learned potentials"}, "values": {"has_imaginary_modes": false, "highest_frequency_cm-1": 518, "optical_frequencies_at_gamma_cm-1": [215, 215, 259, 261, 268, 268, 292, 292, 328, 337, 337, 340, 343, 343, 348, 358, 367, 367, 404, 404, 494], "frequencies_at_zone_boundary_cm-1": {"Z": [130, 130, 146, 146, 221, 247, 284, 285, 285, 287, 287, 291, 322, 322, 327, 341, 342, 342, 390, 390, 391, 391, 456, 517], "X": [178, 187, 197, 202, 257, 259, 277, 280, 294, 294, 299, 306, 311, 316, 319, 344, 371, 371, 373, 374, 379, 408, 421, 441], "R": [200, 223, 224, 231, 235, 237, 240, 244, 290, 312, 324, 327, 346, 346, 348, 355, 359, 360, 365, 373, 374, 374, 382, 408], "M": [201, 228, 228, 235, 246, 246, 247, 255, 275, 282, 292, 293, 293, 305, 305, 307, 333, 355, 384, 404, 404, 424, 494, 494], "A": [214, 223, 234, 234, 256, 271, 272, 273, 276, 276, 283, 299, 299, 311, 311, 312, 351, 366, 368, 409, 427, 427, 435, 435]}, "dispersion_cm-1": {"(ζ, 0, 0)": {"ζ = 0": [0, 0, 0, 215, 215, 259, 261, 268, 268, 293, 293, 328, 337, 337, 340, 343, 343, 348, 358, 367, 367, 404, 404, 494], "ζ = 1/8*": [53, 54, 89, 220, 224, 255, 264, 264, 281, 292, 295, 325, 331, 334, 334, 345, 350, 358, 360, 366, 372, 402, 402, 485], "ζ = 1/4*": [103, 106, 170, 232, 241, 246, 251, 273, 275, 303, 311, 318, 323, 325, 327, 350, 358, 361, 364, 373, 387, 396, 404, 463], "ζ = 3/8*": [148, 153, 220, 228, 237, 248, 264, 269, 284, 302, 309, 313, 313, 320, 326, 348, 365, 366, 370, 374, 387, 400, 428, 436], "ζ = 1/2": [178, 187, 197, 202, 257, 259, 277, 280, 294, 294, 299, 306, 311, 316, 319, 344, 371, 371, 373, 374, 379, 408, 421, 441]}, "(ζ, ζ, 0)": {"ζ = 0": [0, 0, 0, 215, 215, 259, 261, 268, 268, 293, 293, 328, 337, 337, 340, 343, 343, 348, 358, 367, 367, 404, 404, 494], "ζ = 1/8*": [59, 75, 133, 222, 234, 254, 264, 277, 278, 289, 294, 322, 325, 329, 332, 349, 352, 356, 363, 373, 377, 393, 410, 477], "ζ = 1/4*": [119, 145, 234, 242, 243, 265, 270, 272, 278, 279, 305, 308, 308, 309, 320, 328, 347, 366, 373, 378, 390, 428, 440, 442], "ζ = 3/8*": [178, 201, 232, 238, 244, 259, 261, 263, 279, 288, 296, 297, 297, 309, 312, 318, 327, 351, 380, 397, 400, 424, 476, 478], "ζ = 1/2": [201, 228, 228, 235, 246, 246, 247, 255, 275, 282, 292, 293, 293, 305, 305, 307, 333, 355, 384, 404, 404, 424, 494, 494]}, "(0, 0, ζ)": {"ζ = 0": [0, 0, 0, 215, 215, 259, 261, 268, 268, 293, 293, 328, 337, 337, 340, 343, 343, 348, 358, 367, 367, 404, 404, 494], "ζ = 1/8*": [36, 36, 70, 208, 208, 262, 265, 269, 269, 294, 294, 333, 334, 334, 338, 343, 343, 345, 360, 371, 371, 403, 403, 501], "ζ = 1/4*": [71, 71, 133, 192, 192, 270, 273, 273, 274, 295, 295, 307, 327, 327, 335, 343, 343, 350, 377, 377, 392, 401, 401, 514], "ζ = 3/8*": [105, 105, 168, 168, 187, 273, 279, 279, 279, 286, 292, 292, 323, 323, 330, 342, 342, 345, 384, 384, 396, 396, 435, 518], "ζ = 1/2": [130, 130, 146, 146, 221, 247, 284, 285, 285, 287, 287, 291, 322, 322, 327, 341, 342, 342, 390, 390, 391, 391, 456, 517]}}, "density_of_states": {"bin_width_cm-1": 40, "percent_of_modes": [0, 0, 1, 2, 5, 10, 16, 21, 17, 16, 8, 3, 1]}, "mean_frequency_cm-1": 309, "mean_frequency_by_element_cm-1": {"Ti": 313, "Fe": 281, "Si": 345}, "debye_temperature_of_the_mean_frequency_K": 593, "widest_gap_cm-1": 0, "zero_point_energy_meV_per_atom": 57.5, "vibrational_free_energy_meV_per_atom": {"50 K": 57, "100 K": 57, "200 K": 50, "298 K": 35, "600 K": -49, "1000 K": -217}, "vibrational_entropy_J_per_K_mol_atoms": {"50 K": 0.3, "100 K": 2.5, "200 K": 10.7, "298 K": 18.2, "600 K": 34.0, "1000 K": 46.3}, "isochoric_heat_capacity_J_per_K_mol_atoms": {"50 K": 1.0, "100 K": 6.8, "200 K": 16.7, "298 K": 20.7, "600 K": 23.8, "1000 K": 24.5}, "isochoric_specific_heat_at_298_K_J_per_g_K": 0.465, "mean_on_site_force_constant_N_per_m": {"Ti": 294, "Fe": 275, "Si": 206}, "rms_displacement_along_one_axis_at_298_K_Å": {"Ti": 0.05, "Fe": 0.05, "Si": 0.057}, "rms_displacement_along_one_axis_at_0_K_Å": {"Ti": 0.035, "Fe": 0.034, "Si": 0.043}, "rms_displacement_by_axis_at_298_K_Å": {"Ti": {"c": 0.048, "perpendicular to c": 0.05}, "Fe": {"c": 0.049, "perpendicular to c": 0.05}, "Si": {"c": 0.057, "perpendicular to c": 0.057}}}, "ground_state": {"method": "r²SCAN", "program": "dft", "energy_above_hull_meV_per_atom": 0, "magnetic_order": "none"}, "notes_on_the_results": {"notes": ["With so small a gap the electrons are smeared by 0.15 eV, as a metal's are, which can put some of them across it.", "The band gap in r²SCAN is too small for Born charges, so the LO–TO splitting is left out near Γ, and the top of each band of modes may be too low. So may the highest frequency, and any gap between the bands may be too wide or not be real.", "The zone's boundary is listed only where a wave doubles the cell. The softest mode there has 69% of its kinetic energy on Fe, 20% on Ti and 12% on Si, and moves the atoms mostly perpendicular to c.", "The spectrum has no gap wider than 6 cm⁻¹."]}, "run_times": {"this_property": ["r²SCAN single point (8 atoms, 1,200 k-points): 13 s on 4 vCPUs (AMD EPYC).", "r²SCAN single point, 26 runs: from 20 s (8 atoms, 1,200 k-points) to 69 s (16 atoms, 600 k-points) on 16 vCPUs (AMD EPYC), summing to 19 min.", "phonopy, phonon spectrum and thermal properties from given force constants (8 atoms): 2 s on 4 vCPUs (AMD EPYC).", "phonopy, phonon density of states from given force constants (8 atoms): 2 s on 4 vCPUs (AMD EPYC).", "phonopy, phonon dispersion from given force constants (8 atoms): 2 s on 4 vCPUs (AMD EPYC).", "Together these used 5.1 vCPU-hours."]}}